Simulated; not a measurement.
{"series": "Local modes of C_Si–v_O in α-quartz SiO₂, by charge", "what_changes": "the charge", "about": "These values are gathered from the members' own records, and the series may have further members that aren't given here. A pair of members is compared in the methods that have both. The methods disagree on it if two put it in opposite orders, each by more than any stated margin, and it's otherwise too close to tell if one is within that margin. Signs are counted likewise. A percentage is null where the mean size is within the margin. Agreement between methods doesn't show that they're right.", "quantities": [{"quantity": "the harmonic wavenumber of the highest local vibrational mode of the defect's light atoms and their neighbours, in cm⁻¹", "methods_and_checks": ["Plane-wave PAW DFT in VASP, by finite displacements, in cells of 64 to 224 sites. Each method relaxes the defect itself, on one fixed lattice. A mode counts as local only outside the host's phonon bands, so a defect with none may still vibrate faster than one whose mode lies in a gap between them. Another method's value is for the mode that is highest in r²SCAN, though it may not be that method's own highest. It's r²SCAN's value times their ratio, which may be from a smaller cell or fewer k-points. A small v is a vacancy. For modes of heavier atoms, r²SCAN passed a check against 45 measured lines in semiconductors, with none in an oxide. It found no mode for one. Its harmonic values of the rest were 2.0% off on average and 9% at worst, and its changes between defects in one host were 8% off, with the right sign in 269 of the 270 that were over 3%. HSE06 was about 2% off, and PBEsol and RPBE 3 to 4% too low."], "members": [{"member": "-2", "note": "In r²SCAN it lies in the gap between the host's phonon bands, from 861 to 1062 cm⁻¹. It's mostly a motion of the atoms about the light ones. Its form may be metastable in r²SCAN.", "r²SCAN": 965.0, "HSE06": 985.0, "PBEsol": 942.0, "RPBE": 929.0}, {"member": "+2", "note": "In r²SCAN it lies 25% above the host's phonon bands. The light atom with the largest share is C (66%), which is nearest to O at 1.27 Å and O at 1.28 Å.", "r²SCAN": 1536.0, "HSE06": 1582.0, "PBEsol": 1523.0, "RPBE": 1485.0}], "agreement": {"margin": 10.0, "all methods": {"on_each_member's_sign": {"agree": 2, "disagree": 0}, "on_each_pair's_order": {"agree": 1, "disagree": 0}}, "HSE06 against r²SCAN": {"on_each_member's_sign": {"agree": 2, "disagree": 0}, "on_each_pair's_order": {"agree": 1, "disagree": 0}, "mean_difference": 33.0, "mean_absolute_difference_as_percent_of_the_mean_size": 2.6, "mean_absolute_difference_in_changes_between_members_as_percent_of_their_mean_size": 4.6}, "PBEsol against r²SCAN": {"on_each_member's_sign": {"agree": 2, "disagree": 0}, "on_each_pair's_order": {"agree": 1, "disagree": 0}, "mean_difference": -18.0, "mean_absolute_difference_as_percent_of_the_mean_size": 1.4, "mean_absolute_difference_in_changes_between_members_as_percent_of_their_mean_size": 1.8}, "RPBE against r²SCAN": {"on_each_member's_sign": {"agree": 2, "disagree": 0}, "on_each_pair's_order": {"agree": 1, "disagree": 0}, "mean_difference": -43.5, "mean_absolute_difference_as_percent_of_the_mean_size": 3.5, "mean_absolute_difference_in_changes_between_members_as_percent_of_their_mean_size": 2.6}}}]}